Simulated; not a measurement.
{"series": "On metals with an adatom, a metal atom takes 2 hfac", "what_changes": "the surface", "about": "These values are gathered from the members' own records, and the series may have further members that aren't given here. A pair of members is compared in the methods that have both. The methods disagree on it if two put it in opposite orders, each by more than any stated margin, and it's otherwise too close to tell if one is within that margin. Signs are counted likewise. A percentage is null where the mean size is within the margin. Agreement between methods doesn't show that they're right.", "quantities": [{"quantity": "the energy to take up the last ligand from its acid, in eV", "methods_and_checks": ["A model of a step in thermal atomic layer etching. Materials and reagents are varied systematically, so this pair needn't be a known or workable etch. Each value is the energy of its equation's right side less the left, so a large positive one is a very unfavourable step. What isn't in square brackets is a gas. Each gas is the one written molecule, though some would condense or form dimers, as those of Al and Ga do strongly. Plane-wave PAW DFT, with no zero-point terms. Learned potentials proposed the structures, r²SCAN+rVV10 converged them, and any other method is a single point on those. RPBE has no dispersion term, so can put a state that dispersion binds, as it does a large adsorbed molecule, far too high. This sort of step hasn't been checked against measurements on surfaces."], "members": [{"member": "Co(0001) with an adatom", "note": "[Co with 1 hfac] + Hhfac → [Co with 2 hfac] + 0.5 H₂. A ligand's carbon atoms bond to the terrace. The surface has reduced one hfac or more, by their Bader charges. hfac is hexafluoroacetylacetonate. By a learned potential, the surface with 1 hfac on its Co atom is metastable by about 0.5 eV. Its own record lists a doubt.", "r²SCAN+rVV10": -2.72, "rev-vdW-DF2": -2.0, "RPBE": 0.53}, {"member": "Cu(111) with an adatom", "note": "[Cu with 1 hfac] + Hhfac → [Cu with 2 hfac] + 0.5 H₂. hfac is hexafluoroacetylacetonate. Its own record lists a doubt.", "r²SCAN+rVV10": -0.94, "rev-vdW-DF2": -0.44, "RPBE": 1.26}, {"member": "Fe(110) with an adatom", "note": "[Fe with 1 hfac] + Hhfac → [Fe with 2 hfac] + 0.5 H₂. A ligand's carbon atoms bond to the terrace. The surface has reduced one hfac or more, by their Bader charges. hfac is hexafluoroacetylacetonate. Its own record lists a doubt.", "r²SCAN+rVV10": -3.38, "rev-vdW-DF2": -3.05, "RPBE": -0.79}, {"member": "Ir(111) with an adatom", "note": "[Ir with 1 hfac] + Hhfac → [Ir with 2 hfac] + 0.5 H₂. A ligand's carbon atoms bond to the terrace. hfac is hexafluoroacetylacetonate.", "r²SCAN+rVV10": -2.28, "rev-vdW-DF2": -1.48, "RPBE": 1.85}, {"member": "Mo(110) with an adatom", "note": "[Mo with 1 hfac] + Hhfac → [Mo with 2 hfac] + 0.5 H₂. A ligand's carbon atoms bond to the terrace. The surface has reduced one hfac or more, by their Bader charges. hfac is hexafluoroacetylacetonate. By a learned potential, the surface with 2 hfac on its Mo atom is metastable by about 1.1 eV.", "r²SCAN+rVV10": -4.54, "rev-vdW-DF2": -3.97, "RPBE": -1.78}, {"member": "Ni(111) with an adatom", "note": "[Ni with 1 hfac] + Hhfac → [Ni with 2 hfac] + 0.5 H₂. A ligand's carbon atoms bond to the terrace. The surface has reduced one hfac or more, by their Bader charges. hfac is hexafluoroacetylacetonate. Its own record lists a doubt.", "r²SCAN+rVV10": -2.76, "rev-vdW-DF2": -1.63, "RPBE": 0.86}, {"member": "Rh(111) with an adatom", "note": "[Rh with 1 hfac] + Hhfac → [Rh with 2 hfac] + 0.5 H₂. A ligand's carbon atoms bond to the terrace. hfac is hexafluoroacetylacetonate. Its own record lists a doubt.", "r²SCAN+rVV10": -3.03, "rev-vdW-DF2": -2.34, "RPBE": 0.1}, {"member": "Ru(0001) with an adatom", "note": "[Ru with 1 hfac] + Hhfac → [Ru with 2 hfac] + 0.5 H₂. A ligand's carbon atoms bond to the terrace. The surface has reduced one hfac or more, by their Bader charges. hfac is hexafluoroacetylacetonate. Its own record lists a doubt.", "r²SCAN+rVV10": -3.24, "rev-vdW-DF2": -2.59}]}, {"quantity": "the energy for the atom to leave with its ligands, in eV", "methods_and_checks": ["A model of a step in thermal atomic layer etching. Materials and reagents are varied systematically, so this pair needn't be a known or workable etch. Each value is the energy of its equation's right side less the left, so a large positive one is a very unfavourable step. What isn't in square brackets is a gas. Each gas is the one written molecule, though some would condense or form dimers, as those of Al and Ga do strongly. Plane-wave PAW DFT, with no zero-point terms. Learned potentials proposed the structures, r²SCAN+rVV10 converged them, and any other method is a single point on those. RPBE has no dispersion term, so can put a state that dispersion binds, as it does a large adsorbed molecule, far too high. This sort of step hasn't been checked against measurements on surfaces."], "members": [{"member": "Co(0001) with an adatom", "note": "[Co with 2 hfac] → [flat surface] + Co(hfac)₂. A ligand's carbon atoms bond to the terrace. The surface has reduced one hfac or more, by their Bader charges. In r²SCAN+rVV10 another spin of Co(hfac)₂ lies within 0.3 eV, which the other methods didn't calculate and may prefer. Its own record lists a doubt.", "r²SCAN+rVV10": 4.26, "rev-vdW-DF2": 3.21, "RPBE": -1.51}, {"member": "Cu(111) with an adatom", "note": "[Cu with 2 hfac] → [flat surface] + Cu(hfac)₂. Its own record lists a doubt.", "r²SCAN+rVV10": 2.14, "rev-vdW-DF2": 1.61, "RPBE": -0.87}, {"member": "Fe(110) with an adatom", "note": "[Fe with 2 hfac] → [flat surface] + Fe(hfac)₂. A ligand's carbon atoms bond to the terrace. The surface has reduced one hfac or more, by their Bader charges. Its own record lists a doubt.", "r²SCAN+rVV10": 5.49, "rev-vdW-DF2": 4.93, "RPBE": 0.58}, {"member": "Ir(111) with an adatom", "note": "[Ir with 2 hfac] → [flat surface] + Ir(hfac)₂. A ligand's carbon atoms bond to the terrace.", "r²SCAN+rVV10": 4.68, "rev-vdW-DF2": 3.74, "RPBE": -0.16}, {"member": "Mo(110) with an adatom", "note": "[Mo with 2 hfac] → [flat surface] + Mo(hfac)₂. A ligand's carbon atoms bond to the terrace. The surface has reduced one hfac or more, by their Bader charges. In r²SCAN+rVV10 another spin of Mo(hfac)₂ lies within 0.3 eV, which the other methods didn't calculate and may prefer. By a learned potential, the surface with 2 hfac on its Mo atom is metastable by about 1.1 eV.", "r²SCAN+rVV10": 8.53, "rev-vdW-DF2": 8.13, "RPBE": 3.58}, {"member": "Ni(111) with an adatom", "note": "[Ni with 2 hfac] → [flat surface] + Ni(hfac)₂. A ligand's carbon atoms bond to the terrace. The surface has reduced one hfac or more, by their Bader charges. In r²SCAN+rVV10 another spin of Ni(hfac)₂ lies within 0.3 eV, which the other methods didn't calculate and may prefer. Its own record lists a doubt.", "r²SCAN+rVV10": 4.05, "rev-vdW-DF2": 2.31, "RPBE": -2.1}, {"member": "Rh(111) with an adatom", "note": "[Rh with 2 hfac] → [flat surface] + Rh(hfac)₂. A ligand's carbon atoms bond to the terrace. Its own record lists a doubt.", "r²SCAN+rVV10": 5.2, "rev-vdW-DF2": 4.01, "RPBE": -0.4}, {"member": "Ru(0001) with an adatom", "note": "[Ru with 2 hfac] → [flat surface] + Ru(hfac)₂. A ligand's carbon atoms bond to the terrace. The surface has reduced one hfac or more, by their Bader charges. Its own record lists a doubt.", "r²SCAN+rVV10": 5.7, "rev-vdW-DF2": 4.85, "RPBE": 0.22}], "agreement": {"margin": 0.03, "rev-vdW-DF2 against r²SCAN+rVV10": {"on_each_member's_sign": {"agree": 8, "disagree": 0}, "on_each_pair's_order": {"agree": 27, "disagree": 1}, "mean_difference": -0.907, "mean_absolute_difference_as_percent_of_the_mean_size": 18.1, "mean_absolute_difference_in_changes_between_members_as_percent_of_their_mean_size": 24.9}, "RPBE against r²SCAN+rVV10": {"on_each_member's_sign": {"agree": 3, "disagree": 5}, "on_each_pair's_order": {"agree": 24, "disagree": 4}, "mean_difference": -5.09, "mean_absolute_difference_as_percent_of_the_mean_size": 101.6, "mean_absolute_difference_in_changes_between_members_as_percent_of_their_mean_size": 51.1}}}, {"quantity": "the energy of the whole removal from this site, in eV", "methods_and_checks": ["A model of a step in thermal atomic layer etching. Materials and reagents are varied systematically, so this pair needn't be a known or workable etch. Each value is the energy of its equation's right side less the left, so a large positive one is a very unfavourable step. What isn't in square brackets is a gas. Each gas is the one written molecule, though some would condense or form dimers, as those of Al and Ga do strongly. Plane-wave PAW DFT, with no zero-point terms. Learned potentials proposed the structures, r²SCAN+rVV10 converged them, and any other method is a single point on those. RPBE has no dispersion term, so can put a state that dispersion binds, as it does a large adsorbed molecule, far too high. This sort of step hasn't been checked against measurements on surfaces."], "members": [{"member": "Co(0001) with an adatom", "note": "[surface] + 2 Hhfac → [flat surface] + Co(hfac)₂ + H₂. In r²SCAN+rVV10 another spin of Co(hfac)₂ lies within 0.3 eV, which the other methods didn't calculate and may prefer. Its own record lists a doubt.", "r²SCAN+rVV10": -0.79, "rev-vdW-DF2": -0.19, "RPBE": -0.23}, {"member": "Cu(111) with an adatom", "note": "[surface] + 2 Hhfac → [flat surface] + Cu(hfac)₂ + H₂. Its own record lists a doubt.", "r²SCAN+rVV10": -0.17, "rev-vdW-DF2": 0.22, "RPBE": 0.28}, {"member": "Fe(110) with an adatom", "note": "[surface] + 2 Hhfac → [flat surface] + Fe(hfac)₂ + H₂. Its own record lists a doubt.", "r²SCAN+rVV10": -0.95, "rev-vdW-DF2": -0.62, "RPBE": -0.63}, {"member": "Ir(111) with an adatom", "note": "[surface] + 2 Hhfac → [flat surface] + Ir(hfac)₂ + H₂.", "r²SCAN+rVV10": 0.37, "rev-vdW-DF2": 0.54, "RPBE": 0.64}, {"member": "Mo(110) with an adatom", "note": "[surface] + 2 Hhfac → [flat surface] + Mo(hfac)₂ + H₂. In r²SCAN+rVV10 another spin of Mo(hfac)₂ lies within 0.3 eV, which the other methods didn't calculate and may prefer.", "r²SCAN+rVV10": 0.11, "rev-vdW-DF2": 0.79, "RPBE": 0.58}, {"member": "Ni(111) with an adatom", "note": "[surface] + 2 Hhfac → [flat surface] + Ni(hfac)₂ + H₂. In r²SCAN+rVV10 another spin of Ni(hfac)₂ lies within 0.3 eV, which the other methods didn't calculate and may prefer. Its own record lists a doubt.", "r²SCAN+rVV10": -1.15, "rev-vdW-DF2": -0.79, "RPBE": -0.54}, {"member": "Rh(111) with an adatom", "note": "[surface] + 2 Hhfac → [flat surface] + Rh(hfac)₂ + H₂. Its own record lists a doubt.", "r²SCAN+rVV10": 0.08, "rev-vdW-DF2": 0.19, "RPBE": 0.38}, {"member": "Ru(0001) with an adatom", "note": "[surface] + 2 Hhfac → [flat surface] + Ru(hfac)₂ + H₂. Its own record lists a doubt.", "r²SCAN+rVV10": 0.29, "rev-vdW-DF2": 0.58, "RPBE": 0.57}], "agreement": {"margin": 0.03, "rev-vdW-DF2 against r²SCAN+rVV10": {"on_each_member's_sign": {"agree": 7, "disagree": 1}, "on_each_pair's_order": {"agree": 23, "disagree": 3, "too_close_to_tell": 2}, "mean_difference": 0.366, "mean_absolute_difference_as_percent_of_the_mean_size": 74.9, "mean_absolute_difference_in_changes_between_members_as_percent_of_their_mean_size": 32.7}, "RPBE against r²SCAN+rVV10": {"on_each_member's_sign": {"agree": 7, "disagree": 1}, "on_each_pair's_order": {"agree": 25, "disagree": 1, "too_close_to_tell": 2}, "mean_difference": 0.407, "mean_absolute_difference_as_percent_of_the_mean_size": 83.4, "mean_absolute_difference_in_changes_between_members_as_percent_of_their_mean_size": 22.3}}}, {"quantity": "the energy of the whole removal from the bulk crystal, in eV", "methods_and_checks": ["A model of a step in thermal atomic layer etching. Materials and reagents are varied systematically, so this pair needn't be a known or workable etch. Each value is the energy of its equation's right side less the left, so a large positive one is a very unfavourable step. What isn't in square brackets is a gas. Each gas is the one written molecule, though some would condense or form dimers, as those of Al and Ga do strongly. Plane-wave PAW DFT, with no zero-point terms. Learned potentials proposed the structures, r²SCAN+rVV10 converged them, and any other method is a single point on those. RPBE has no dispersion term, so can put a state that dispersion binds, as it does a large adsorbed molecule, far too high. This sort of step hasn't been checked against measurements on surfaces."], "members": [{"member": "Co(0001) with an adatom", "note": "[Co's share of the crystal] + 2 Hhfac → Co(hfac)₂ + H₂. In r²SCAN+rVV10 another spin of Co(hfac)₂ lies within 0.3 eV, which the other methods didn't calculate and may prefer. It doesn't depend on the face. Its own record lists a doubt.", "r²SCAN+rVV10": 0.06, "rev-vdW-DF2": 0.89, "RPBE": 0.62}, {"member": "Cu(111) with an adatom", "note": "[Cu's share of the crystal] + 2 Hhfac → Cu(hfac)₂ + H₂. It doesn't depend on the face. Its own record lists a doubt.", "r²SCAN+rVV10": 0.8, "rev-vdW-DF2": 1.05, "RPBE": 0.99}, {"member": "Fe(110) with an adatom", "note": "[Fe's share of the crystal] + 2 Hhfac → Fe(hfac)₂ + H₂. It doesn't depend on the face. Its own record lists a doubt.", "r²SCAN+rVV10": -0.36, "rev-vdW-DF2": 0.22, "RPBE": 0.05}, {"member": "Ir(111) with an adatom", "note": "[Ir's share of the crystal] + 2 Hhfac → Ir(hfac)₂ + H₂. It doesn't depend on the face.", "r²SCAN+rVV10": 2.51, "rev-vdW-DF2": 2.52, "RPBE": 2.43}, {"member": "Mo(110) with an adatom", "note": "[Mo's share of the crystal] + 2 Hhfac → Mo(hfac)₂ + H₂. In r²SCAN+rVV10 another spin of Mo(hfac)₂ lies within 0.3 eV, which the other methods didn't calculate and may prefer. It doesn't depend on the face.", "r²SCAN+rVV10": 1.04, "rev-vdW-DF2": 1.67, "RPBE": 1.35}, {"member": "Ni(111) with an adatom", "note": "[Ni's share of the crystal] + 2 Hhfac → Ni(hfac)₂ + H₂. In r²SCAN+rVV10 another spin of Ni(hfac)₂ lies within 0.3 eV, which the other methods didn't calculate and may prefer. It doesn't depend on the face. Its own record lists a doubt.", "r²SCAN+rVV10": 0.16, "rev-vdW-DF2": 0.35, "RPBE": 0.46}, {"member": "Rh(111) with an adatom", "note": "[Rh's share of the crystal] + 2 Hhfac → Rh(hfac)₂ + H₂. It doesn't depend on the face. Its own record lists a doubt.", "r²SCAN+rVV10": 1.67, "rev-vdW-DF2": 1.81, "RPBE": 1.68}, {"member": "Ru(0001) with an adatom", "note": "[Ru's share of the crystal] + 2 Hhfac → Ru(hfac)₂ + H₂. It doesn't depend on the face. Its own record lists a doubt.", "r²SCAN+rVV10": 2.02, "rev-vdW-DF2": 2.31, "RPBE": 2.15}], "agreement": {"margin": 0.03, "rev-vdW-DF2 against r²SCAN+rVV10": {"on_each_member's_sign": {"agree": 7, "disagree": 1}, "on_each_pair's_order": {"agree": 27, "disagree": 1}, "mean_difference": 0.365, "mean_absolute_difference_as_percent_of_the_mean_size": 33.9, "mean_absolute_difference_in_changes_between_members_as_percent_of_their_mean_size": 27.1}, "RPBE against r²SCAN+rVV10": {"on_each_member's_sign": {"agree": 7, "disagree": 1}, "on_each_pair's_order": {"agree": 27, "disagree": 1}, "mean_difference": 0.229, "mean_absolute_difference_as_percent_of_the_mean_size": 23.1, "mean_absolute_difference_in_changes_between_members_as_percent_of_their_mean_size": 20.6}}}]}